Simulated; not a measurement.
{"series": "Selective deposition: MoO₂(acac)₂ [bis(acetylacetonato)dioxomolybdenum] on a layer of each inhibitor on amorphous Al₂O₃ with 7.2 OH per nm²", "what_changes": "the inhibitor", "about": "These values are gathered from the members' own records, and the series may have further members that aren't given here. A pair of members is compared in the methods that have both. The methods disagree on it if two put it in opposite orders, each by more than any stated margin, and it's otherwise too close to tell if one is within that margin. Signs are counted likewise. A percentage is null where the mean size is within the margin. Agreement between methods doesn't show that they're right.", "quantities": [{"quantity": "the whole precursor's adsorption energy on the full layer, in eV", "methods_and_checks": ["Plane-wave PAW DFT on slabs in the DFT code. Learned potentials proposed the structures, r²SCAN+rVV10 converged them, and any other method is a single point on those. Energies have no zero-point terms. Each member has the fastest of its searched reactions, by transition-state theory at 250 °C and 10 Pa, so the sort can change along the series. A product can fall back until its by-product leaves, or until a further step uses it up, which is assumed to take a second. An H atom that splits off an arriving molecule on a metal is assumed not to return. The layer is one packing in a small periodic cell, on an ideal slab, and a missing molecule repeats in every cell. A real layer has a range of gaps, and boundaries and dirt, and can spread aside to make room. A co-reactant can also change it, as by hydrolysing a silane's remaining ligands. So these numbers don't say whether a real film grows. No barrier in a layer has been checked against a measurement. Forty cases on layers were searched again, from another seed and with twice the effort. In r²SCAN+rVV10, 76 bound states moved by 0.06 eV on average (5% of the binding), and three were lower by 0.2 to 0.9 eV. 126 reactions' tops moved by 0.15 eV (13% of their mean distance from the gas's level): 12 were lower by 0.2 to 1.3 eV, and 14 higher by 0.2 to 1.0. So the fastest rate at 250 °C moved over a hundredfold on 17 of 75 faces. Both searches share their potentials and their rules for sites, and can miss the same path. These are calculated steps on ideal slabs, and no forecast of whether or where a film grows, even where the methods agree. A rule that we built on such steps called 22 of 50 published cases of selective deposition rightly (44%), where always saying “no selectivity” gets 25."], "members": [{"member": "AcOH [acetic acid]", "r²SCAN+rVV10": -0.99, "rev-vdW-DF2": -0.79, "optB88-vdW": -1.19, "HSE06-D3(BJ)": -0.99, "ωB97M-V": -1.08}, {"member": "Hacac [acetylacetone (enol)]", "r²SCAN+rVV10": -0.76, "rev-vdW-DF2": -0.71, "optB88-vdW": -1.05, "HSE06-D3(BJ)": -0.85}, {"member": "aniline", "r²SCAN+rVV10": -0.83, "rev-vdW-DF2": -0.74, "optB88-vdW": -1.07, "HSE06-D3(BJ)": -0.91}]}, {"quantity": "the energy of the fastest reaction's top on the full layer, from the reactants, in eV", "methods_and_checks": ["Plane-wave PAW DFT on slabs in the DFT code. Learned potentials proposed the structures, r²SCAN+rVV10 converged them, and any other method is a single point on those. Energies have no zero-point terms. Each member has the fastest of its searched reactions, by transition-state theory at 250 °C and 10 Pa, so the sort can change along the series. A product can fall back until its by-product leaves, or until a further step uses it up, which is assumed to take a second. An H atom that splits off an arriving molecule on a metal is assumed not to return. The layer is one packing in a small periodic cell, on an ideal slab, and a missing molecule repeats in every cell. A real layer has a range of gaps, and boundaries and dirt, and can spread aside to make room. A co-reactant can also change it, as by hydrolysing a silane's remaining ligands. So these numbers don't say whether a real film grows. No barrier in a layer has been checked against a measurement. Forty cases on layers were searched again, from another seed and with twice the effort. In r²SCAN+rVV10, 76 bound states moved by 0.06 eV on average (5% of the binding), and three were lower by 0.2 to 0.9 eV. 126 reactions' tops moved by 0.15 eV (13% of their mean distance from the gas's level): 12 were lower by 0.2 to 1.3 eV, and 14 higher by 0.2 to 1.0. So the fastest rate at 250 °C moved over a hundredfold on 17 of 75 faces. Both searches share their potentials and their rules for sites, and can miss the same path. These are calculated steps on ideal slabs, and no forecast of whether or where a film grows, even where the methods agree. A rule that we built on such steps called 22 of 50 published cases of selective deposition rightly (44%), where always saying “no selectivity” gets 25."], "members": [{"member": "AcOH [acetic acid]", "note": "O–H* + MoO₂(acac)₂ → O–MoO₂(acac)* + Hacac. Somewhere on its path inhibitors have moved across the face, with no barrier calculated for that. Somewhere on its path other bonds changed too, or an inhibitor was pushed up.", "r²SCAN+rVV10": 1.73, "rev-vdW-DF2": 1.95, "optB88-vdW": 1.43, "HSE06-D3(BJ)": 1.78, "ωB97M-V": 1.65}, {"member": "Hacac [acetylacetone (enol)]", "note": "O–H* + MoO₂(acac)₂ → O–MoO₂(acac)* + Hacac. Somewhere on its path other bonds changed too, or an inhibitor was pushed up.", "rev-vdW-DF2": 1.85, "optB88-vdW": 1.32, "HSE06-D3(BJ)": 1.84}, {"member": "aniline", "note": "[C₆H₅N]H* + MoO₂(acac)₂ → [C₆H₅N]MoO₂(acac)* + Hacac, where the inhibitor's group is in square brackets. Its top is a constrained structure, and no saddle.", "r²SCAN+rVV10": 3.9, "rev-vdW-DF2": 4.1, "optB88-vdW": 3.7, "HSE06-D3(BJ)": 3.89}]}, {"quantity": "the whole precursor's adsorption energy on the layer with one molecule missing, in eV", "methods_and_checks": ["Plane-wave PAW DFT on slabs in the DFT code. Learned potentials proposed the structures, r²SCAN+rVV10 converged them, and any other method is a single point on those. Energies have no zero-point terms. Each member has the fastest of its searched reactions, by transition-state theory at 250 °C and 10 Pa, so the sort can change along the series. A product can fall back until its by-product leaves, or until a further step uses it up, which is assumed to take a second. An H atom that splits off an arriving molecule on a metal is assumed not to return. The layer is one packing in a small periodic cell, on an ideal slab, and a missing molecule repeats in every cell. A real layer has a range of gaps, and boundaries and dirt, and can spread aside to make room. A co-reactant can also change it, as by hydrolysing a silane's remaining ligands. So these numbers don't say whether a real film grows. No barrier in a layer has been checked against a measurement. Forty cases on layers were searched again, from another seed and with twice the effort. In r²SCAN+rVV10, 76 bound states moved by 0.06 eV on average (5% of the binding), and three were lower by 0.2 to 0.9 eV. 126 reactions' tops moved by 0.15 eV (13% of their mean distance from the gas's level): 12 were lower by 0.2 to 1.3 eV, and 14 higher by 0.2 to 1.0. So the fastest rate at 250 °C moved over a hundredfold on 17 of 75 faces. Both searches share their potentials and their rules for sites, and can miss the same path. These are calculated steps on ideal slabs, and no forecast of whether or where a film grows, even where the methods agree. A rule that we built on such steps called 22 of 50 published cases of selective deposition rightly (44%), where always saying “no selectivity” gets 25."], "members": [{"member": "AcOH [acetic acid]", "r²SCAN+rVV10": -1.2, "rev-vdW-DF2": -0.88, "optB88-vdW": -1.45, "HSE06-D3(BJ)": -1.21, "ωB97M-V": -1.36}, {"member": "Hacac [acetylacetone (enol)]", "r²SCAN+rVV10": -1.1, "rev-vdW-DF2": -0.95, "optB88-vdW": -1.39, "HSE06-D3(BJ)": -1.11, "ωB97M-V": -1.22}, {"member": "aniline", "r²SCAN+rVV10": -0.86, "rev-vdW-DF2": -0.73, "optB88-vdW": -1.11, "HSE06-D3(BJ)": -0.95}]}, {"quantity": "the energy of the fastest reaction's top on the layer with one molecule missing, from the reactants, in eV", "methods_and_checks": ["Plane-wave PAW DFT on slabs in the DFT code. Learned potentials proposed the structures, r²SCAN+rVV10 converged them, and any other method is a single point on those. Energies have no zero-point terms. Each member has the fastest of its searched reactions, by transition-state theory at 250 °C and 10 Pa, so the sort can change along the series. A product can fall back until its by-product leaves, or until a further step uses it up, which is assumed to take a second. An H atom that splits off an arriving molecule on a metal is assumed not to return. The layer is one packing in a small periodic cell, on an ideal slab, and a missing molecule repeats in every cell. A real layer has a range of gaps, and boundaries and dirt, and can spread aside to make room. A co-reactant can also change it, as by hydrolysing a silane's remaining ligands. So these numbers don't say whether a real film grows. No barrier in a layer has been checked against a measurement. Forty cases on layers were searched again, from another seed and with twice the effort. In r²SCAN+rVV10, 76 bound states moved by 0.06 eV on average (5% of the binding), and three were lower by 0.2 to 0.9 eV. 126 reactions' tops moved by 0.15 eV (13% of their mean distance from the gas's level): 12 were lower by 0.2 to 1.3 eV, and 14 higher by 0.2 to 1.0. So the fastest rate at 250 °C moved over a hundredfold on 17 of 75 faces. Both searches share their potentials and their rules for sites, and can miss the same path. These are calculated steps on ideal slabs, and no forecast of whether or where a film grows, even where the methods agree. A rule that we built on such steps called 22 of 50 published cases of selective deposition rightly (44%), where always saying “no selectivity” gets 25."], "members": [{"member": "AcOH [acetic acid]", "note": "O–H* + MoO₂(acac)₂ → O–MoO₂(acac)* + Hacac. Somewhere on its path inhibitors have moved across the face, with no barrier calculated for that. Somewhere on its path other bonds changed too, or an inhibitor was pushed up.", "r²SCAN+rVV10": 1.31, "rev-vdW-DF2": 1.6, "optB88-vdW": 0.99, "HSE06-D3(BJ)": 1.35, "ωB97M-V": 1.09}, {"member": "Hacac [acetylacetone (enol)]", "note": "O–H* + MoO₂(acac)₂ → O–MoO₂(acac)* + Hacac. Its top is a constrained structure, and no saddle. Somewhere on its path inhibitors have moved across the face, with no barrier calculated for that. Somewhere on its path other bonds changed too, or an inhibitor was pushed up.", "r²SCAN+rVV10": 0.04, "rev-vdW-DF2": 0.34, "optB88-vdW": -0.16, "HSE06-D3(BJ)": 0.11, "ωB97M-V": -0.09}, {"member": "aniline", "note": "[C₆H₅N]H* + MoO₂(acac)₂ → [C₆H₅N]MoO₂(acac)* + Hacac, where the inhibitor's group is in square brackets. Somewhere on its path other bonds changed too, or an inhibitor was pushed up.", "r²SCAN+rVV10": 0.73, "rev-vdW-DF2": 0.98, "optB88-vdW": 0.48, "HSE06-D3(BJ)": 0.89}]}]}